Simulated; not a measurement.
{"material": "amorphous Si₉₃Mg₇ oxynitride with 18% N", "family": "silicate, aluminate and oxynitride glasses", "design": {"Al": 0, "Mg": 7, "Sr": 0, "La": 0, "Y": 0, "Sc": 0, "Ta": 0, "Ti": 0, "nitrogen": 18}, "nominal_atomic_percent": {"Si": 33.57, "Mg": 2.53, "O": 52.4, "N": 11.5}, "method": "One small cell of this glass, which a learned potential quenched from the melt. r²SCAN in the DFT code relaxed the atoms without spin, in a cell whose volume the potential had set, and HSE06 was run on the result. A gap lies between a cell's highest filled and lowest empty levels at Γ, so tail and defect states count. The formation energy is from the elements' crystals and O₂ and N₂ molecules, with no correction. The quench is many orders of magnitude faster than any real melt's, and the glass has no hydrogen or pores, so a deposited film may be denser or lighter. This composition may crystallise, unmix or lose nitrogen when it is really melted.", "check_against_measurements": "None of these values has been checked against measurements.", "atoms_in_the_cell": {"Mg": 2, "N": 10, "O": 43, "Si": 28}, "shows_crystalline_order": false, "formation_energy_ev_per_atom": -2.502, "r2scan_gap_ev": 4.099, "hse06_gap_ev": 5.067, "relaxation": {"converged": true, "steps": 7, "energy_change_ev": -0.098, "largest_force_left_ev_per_angstrom": 0.029}, "structure_from_the_learned_potential": {"cubic_cell_side_angstrom": 10.43, "positions_angstrom": {"Mg": [[1.228, 0.719, 9.204], [1.902, 7.998, 3.928]], "N": [[1.452, 6.468, 5.15], [10.165, 6.427, 10.384], [9.232, 5.407, 4.271], [2.435, 4.276, 6.819], [0.095, 3.423, 5.779], [8.716, 7.984, 8.722], [5.384, 3.249, 5.085], [2.721, 2.057, 4.216], [0.346, 1.626, 3.597], [4.373, 9.378, 7.432]], "O": [[8.206, 0.222, 8.207], [4.314, 10.061, 1.573], [4.775, 9.126, 4.294], [9.34, 9.367, 6.323], [0.775, 6.739, 2.646], [5.199, 4.186, 7.537], [0.981, 8.366, 0.527], [5.721, 0.587, 9.122], [6.746, 9.684, 5.879], [3.596, 6.896, 6.81], [6.491, 5.64, 4.129], [3.801, 1.995, 7.928], [1.163, 4.271, 3.518], [5.28, 1.085, 3.385], [3.206, 0.354, 9.718], [4.93, 5.022, 0.416], [9.281, 3.899, 0.299], [7.892, 5.555, 9.181], [1.032, 2.285, 8.175], [0.053, 9.584, 8.936], [6.814, 3.475, 1.345], [1.979, 9.781, 3.557], [8.866, 8.862, 0.826], [4.585, 0.828, 5.799], [3.917, 5.501, 4.752], [6.745, 2.09, 7.277], [8.692, 1.713, 1.833], [4.46, 2.299, 0.753], [6.587, 9.202, 2.295], [3.918, 7.05, 9.34], [2.186, 1.142, 1.575], [7.717, 2.126, 9.796], [8.074, 7.845, 4.627], [6.695, 7.633, 0.063], [7.712, 4.2, 6.229], [10.274, 4.624, 8.279], [4.713, 4.071, 2.742], [6.105, 7.27, 7.965], [7.863, 6.876, 2.285], [8.546, 0.041, 4.019], [3.175, 4.344, 9.257], [2.445, 6.015, 0.767], [8.434, 2.704, 4.241]], "Si": [[8.158, 2.806, 0.75], [6.288, 3.448, 6.537], [4.273, 0.474, 8.396], [1.037, 6.788, 0.988], [5.267, 9.942, 2.9], [5.22, 3.672, 1.275], [9.147, 9.395, 7.939], [0.507, 5.699, 3.979], [1.828, 0.874, 3.193], [5.162, 4.687, 4.164], [8.953, 3.933, 5.188], [1.154, 2.91, 4.429], [5.119, 9.742, 5.832], [9.423, 5.1, 9.607], [2.788, 5.768, 5.921], [7.311, 7.088, 9.064], [9.911, 8.219, 10.099], [8.18, 9.363, 5.161], [7.491, 8.178, 1.38], [4.499, 7.656, 7.925], [3.617, 5.647, 10.125], [9.099, 1.469, 3.405], [3.614, 0.902, 0.838], [4.427, 1.894, 4.579], [0.818, 3.637, 7.354], [7.095, 1.277, 8.607], [3.669, 3.638, 7.867], [7.901, 6.431, 3.842]]}}, "structure_relaxed_by_dft": {"cubic_cell_side_angstrom": 10.43, "positions_angstrom": {"Mg": [[1.221, 0.721, 9.207], [1.773, 8.043, 3.961]], "N": [[1.441, 6.456, 5.148], [10.164, 6.431, 10.366], [9.226, 5.402, 4.26], [2.436, 4.257, 6.802], [0.09, 3.415, 5.774], [8.684, 8.02, 8.739], [5.395, 3.241, 5.086], [2.722, 2.063, 4.209], [0.354, 1.617, 3.58], [4.358, 9.362, 7.408]], "O": [[8.29, 0.285, 8.221], [4.33, 10.05, 1.556], [4.809, 9.135, 4.288], [9.339, 9.369, 6.327], [0.744, 6.738, 2.653], [5.201, 4.195, 7.53], [0.963, 8.371, 0.561], [5.752, 0.513, 9.071], [6.744, 9.702, 5.907], [3.604, 6.859, 6.818], [6.484, 5.643, 4.12], [3.84, 1.998, 7.944], [1.174, 4.259, 3.504], [5.257, 1.091, 3.365], [3.225, 0.361, 9.709], [4.917, 5.037, 0.436], [9.269, 3.885, 0.279], [7.897, 5.555, 9.157], [1.046, 2.26, 8.154], [0.072, 9.558, 8.941], [6.827, 3.532, 1.389], [2.047, 9.8, 3.543], [8.87, 8.857, 0.836], [4.579, 0.836, 5.791], [3.917, 5.489, 4.75], [6.751, 2.093, 7.286], [8.682, 1.72, 1.838], [4.504, 2.292, 0.755], [6.6, 9.216, 2.291], [3.893, 7.057, 9.351], [2.213, 1.157, 1.558], [7.633, 2.119, 9.846], [8.045, 7.853, 4.638], [6.699, 7.6, 0.077], [7.712, 4.211, 6.235], [10.288, 4.603, 8.281], [4.683, 4.052, 2.754], [6.083, 7.252, 7.974], [7.873, 6.881, 2.288], [8.547, 0.046, 4.031], [3.18, 4.363, 9.245], [2.422, 6.008, 0.771], [8.432, 2.707, 4.241]], "Si": [[8.14, 2.824, 0.766], [6.293, 3.443, 6.545], [4.291, 0.469, 8.38], [1.016, 6.793, 0.991], [5.272, 9.945, 2.889], [5.229, 3.688, 1.287], [9.156, 9.402, 7.946], [0.51, 5.675, 3.968], [1.846, 0.886, 3.18], [5.168, 4.679, 4.164], [8.951, 3.935, 5.188], [1.161, 2.906, 4.425], [5.118, 9.754, 5.822], [9.424, 5.097, 9.593], [2.778, 5.753, 5.906], [7.304, 7.085, 9.061], [9.907, 8.213, 10.1], [8.172, 9.369, 5.177], [7.498, 8.176, 1.376], [4.482, 7.629, 7.931], [3.602, 5.654, 10.14], [9.1, 1.476, 3.41], [3.642, 0.901, 0.834], [4.427, 1.905, 4.568], [0.816, 3.623, 7.346], [7.115, 1.268, 8.613], [3.675, 3.646, 7.863], [7.896, 6.434, 3.841]]}}, "run_times": ["a learned potential's quench at 7 K/ps in LAMMPS, 4 melts to a run, 4 runs (399 atoms): 4,934 to 5,841 s each on 4 vCPUs (AMD EPYC).", "a learned potential's quench of 6 small cells in LAMMPS (83 atoms): 356 s on 4 vCPUs (AMD EPYC).", "r²SCAN relaxation, 6 runs (78 to 83 atoms): 16 to 60 s each on 16 vCPUs (AMD EPYC).", "r²SCAN single point, 6 runs (78 to 83 atoms): 7 to 10 s each on 16 vCPUs (AMD EPYC).", "HSE06 single point, 6 runs (78 to 83 atoms): 14 to 23 s each on 16 vCPUs (AMD EPYC)."]}